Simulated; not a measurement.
{"material": "Pm-3m TmAu(100) on F-43m BP(110)", "family": "metals on semiconductors and insulators", "design": {"substrate": "BP", "film": "TmAu", "fit": 1}, "method": "One abrupt interface between two stoichiometric slabs in vacuum, at 0 K, with the film strained to the substrate. Indices are on the axes of each space group's standard setting. Each crystal was relaxed beforehand in r²SCAN+rVV10 in VASP. The learned potential PET-MAD ranked its faces and endings, and with D3 chose the arrangement, and but for magnetic metals and some other magnets set the film's thinning and inner displacements and each slab's far face, which DFT holds as they are. r²SCAN+rVV10 in our DFT code (PAW, 480 eV, dipole correction) relaxed up to 6 Å on each side of the interface, and the same atoms of each slab alone, for up to three pairs of endings. The values are those of the pair with the highest work of separation less the cost of its two cuts, which is the potential's less what the bare slabs gain in DFT. Band edges are those of the unstrained bulk crystals in HSE06, plus any spin–orbit shift from r²SCAN in VASP, lined up by the atoms' potentials in each slab's middle, and followed to the interface along any field there.", "check_against_measurements": {"summary": "The barriers were compared with published measurements on 249 pairs, whatever face was measured and with a pair's two barriers related by its measured gap, and were 0.45 eV off for electrons and 0.53 for holes (root mean square), with the largest misses on wide gaps. Their differences between two substrates under one metal beat predicting none, though for electrons only narrowly without the gaps of over 5 eV, but those between two metals on one substrate didn't: they were 0.44 eV off against 0.38, though 70% of those measured at 0.2 eV or more had the right sign. The works were compared with those of 62 pairs, mostly from liquid drops on ceramics or glass and then raised by 28% (the median by which the solid metals' calculated surface energies exceed their liquids' measured surface tensions), and were 0.76 J/m² too high on average, most of all on nitrides, SiC and diamond, and their differences were worse than predicting none (1.04 against 0.54 J/m²). The dipole is unchecked. Where two metals' barriers were calculated to differ by 0.65 eV or more, the measured difference was typically a third of that, so a ranking of metals is the calculation's, and may not hold in real contacts. The 25 electron barriers that were calculated at 0.6 eV or less, with 1.5 eV or more for holes, were 0.5 eV too low on average. About a fifth of the library was added after this comparison: most of its magnets, ordered alloys and semimetals, every crystal of over 24 atoms, and those with Pr, Nd or a noble gas. Eleven electron barriers with those metals, seven of them Cr's, were then 0.77 eV off, or 0.43 without Cr on BN, which was 2.2 eV too low. Three more were stopped unfinished.", "properties": {"electron barrier": {"bar": "missed, with an error in a change of substrate of 0.63 eV, against a bar of 0.40 and 1.31 for predicting no change", "least_change_taken_as_resolved": "0.65 eV"}, "hole barrier": {"bar": "missed, with an error in a change of substrate of 0.80 eV, against a bar of 0.40 and 1.71 for predicting no change", "least_change_taken_as_resolved": "0.8 eV"}}, "failed": {"a barrier's change between two metals on one substrate": "an error of 0.44 eV, against a bar of 0.40 and 0.38 for predicting no change", "work of separation": "an error in a change of 1.04 J/m², against a bar of 0.45 and 0.54 for predicting no change"}}, "known_limit": "Against measurements of liquid metals on crystals with a gap, this method's works of separation did worse than predicting no change. They are those of ideal, clean faces, and can be many times the measured ones, above all on diamond, SiC and nitrides. Where our DFT code holds a lanthanide's 4f shell in the core, it uses pslibrary's PAW files with an added f projector. That projector was set by agreement with VASP, so a repeat in VASP isn't wholly independent. Our DFT code often warns that a k-mesh, which is shifted off Γ, lacks the crystal's symmetry. For 107 bulk crystals with that warning, the HSE06 gaps were within 0.1 eV of VASP's. Its effect on the slabs is untested.", "warnings": ["The 4f electrons of Tm are held in the core, as for a trivalent atom, by pslibrary's PAW files with an added f projector that was set by agreement with VASP.", "Nothing tests how far the two crystals would react in time, or whether this interface could be grown. Other faces, endings or oxygen contents can give very different values."], "caution": "Some of these results are doubtful; see the notes after them.", "substrate": {"formula": "BP", "space_group": "F-43m", "lattice_lengths_A": [4.527, 4.527, 4.527], "face": "(110)", "cells_in_the_ending": 1, "outer_planes_before_relaxing": "BP, BP at 1.6 Å", "on_the_relaxed_bare_face": "each element's outermost atom lies at a depth of 0.0 Å for P and 0.5 Å for B", "hse06_gap_eV": 1.95, "r2scan_rvv10_gap_without_spin_orbit_coupling_eV": 1.38, "spin_orbit_coupling_included": false, "bare_ionisation_energy_eV": 6.09, "bare_electron_affinity_eV": 4.14}, "film": {"formula": "TmAu", "space_group": "Pm-3m", "lattice_lengths_A": [3.51, 3.51, 3.51], "face": "(100)", "cells_in_the_ending": 1, "outer_planes_before_relaxing": "Tm, Au at 1.8 Å", "on_the_relaxed_bare_face": "each element's outermost atom lies at a depth of 0.0 Å for Tm and 1.5 Å for Au", "note": "The lattice lengths are the unstrained crystal's, and the bare levels the strained film's.", "bare_work_function_eV": 3.75}, "fit": "6 cells of TmAu(100) on 5 of BP(110), with [012] along [1-11], in 72.5 Å² and 188 atoms; the film is strained by +2.0% and −3.9% in the plane and +1.3% along its normal", "values": {"electron_barrier_eV": 1.31, "hole_barrier_eV": 0.64, "work_of_separation_J_per_m2": 2.92, "shortest_distance_across_A": 2.43, "interface_dipole_eV": -1.69}, "standard_errors": {}, "definitions": {"electron_barrier_eV": "The substrate's conduction edge less the Fermi level.", "hole_barrier_eV": "The Fermi level less the substrate's valence edge.", "work_of_separation_J_per_m2": "The energy to part the interface into two relaxed slabs, with the film still strained.", "shortest_distance_across_A": "The shortest distance between an atom of the substrate and one of the film.", "interface_dipole_eV": "How far joining raises the film's levels against the substrate's, from where a common vacuum level puts them."}, "search": ["the learned potential PET-MAD, with D3's dispersion, relaxed 32 placings of 2 pairs of endings, and has a work of separation of 2.89 J/m² for this one", "BP ends, before relaxing and in one cell of its face, in BP, BP at 1.6 Å", "TmAu ends, before relaxing and in one cell of its face, in Tm, Au at 1.8 Å", "the potential has no spin, and was given Y in place of Tm"], "other_endings": ["in the same DFT with TmAu ending in Au, Tm at 1.8 Å, which ranks 1.21 J/m² behind: electron barrier 1.22 eV, hole barrier 0.73 eV, dipole −0.88 eV and work of separation 1.77 J/m², with a bare work function of 4.47 eV for TmAu and Au–B nearest across (its joined cell's furthest atom, of Tm, moved 1.07 Å; less sure, for states deep in a bare slab's gap)"], "bonding": "shortest distance across 2.43 Å (Tm–B, the film's atom first); contacts within 1.17 times their covalent radii and 0.7 Å of both atoms' shortest: Tm–B 12.4 per nm² at 2.43–2.92 Å, Tm–P 15.2 per nm² at 2.63–3.16 Å", "structure": {"cell_A": [[-6.402, 4.527, 0.0], [-3.201, -9.054, 0.0], [0.0, 0.0, 50.4]], "symbols": "B P B P B P B P B P B P B P B P B P B P B P B P B P B P B P B P B P B P B P B P B P B P B P B P B P B P B P B P B P B P B P B P B P B P B P B P B P B P B P B P B P B P B P B P B P B P B P B P B P B P B P B P B P B P B P B P B P B P B P B P B P B P B P B P B P B P B P B P B P B P Au Tm Au Tm Au Tm Au Tm Au Tm Au Tm Au Tm Au Tm Au Tm Au Tm Au Tm Au Tm Au Tm Au Tm Au Tm Au Tm Au Tm Au Tm Au Tm Au Tm Au Tm Au Tm Au Tm Au Tm", "substrate_atoms": 140, "positions_from_the_learned_potential_A": [[-4.8, -2.5, 7.79], [-6.4, -3.44, 7.32], [-6.4, -4.52, 9.04], [-4.8, -1.1, 9.07], [-4.8, -2.26, 10.68], [-6.4, -3.4, 10.66], [-6.4, -4.53, 12.27], [-4.8, -1.13, 12.27], [-4.8, -2.26, 13.87], [-6.4, -3.4, 13.87], [-6.4, -4.53, 15.47], [-4.8, -1.13, 15.47], [-4.8, -2.26, 17.07], [-6.4, -3.4, 17.07], [-6.4, -4.53, 18.67], [-4.8, -1.13, 18.67], [-4.8, -2.26, 20.27], [-6.4, -3.4, 20.27], [-6.4, -4.53, 21.87], [-4.8, -1.13, 21.87], [-4.8, -2.27, 23.47], [-6.41, -3.39, 23.45], [-6.41, -4.52, 25.04], [-4.8, -1.13, 25.06], [-4.82, -2.26, 26.65], [-6.42, -3.35, 26.62], [-6.43, -4.51, 28.07], [-4.85, -1.22, 28.37], [-4.8, 2.03, 7.79], [-6.4, 1.09, 7.32], [-6.4, 0.0, 9.04], [-8.0, -5.63, 9.07], [-4.8, 2.26, 10.68], [-6.4, 1.13, 10.66], [-6.4, 0.0, 12.27], [-4.8, 3.4, 12.27], [-4.8, 2.26, 13.87], [-6.4, 1.13, 13.87], [-6.4, 0.0, 15.47], [-8.0, -5.66, 15.47], [-4.8, 2.26, 17.07], [-6.4, 1.13, 17.07], [-6.4, 0.0, 18.67], [-4.8, 3.4, 18.67], [-4.8, 2.26, 20.27], [-6.4, 1.13, 20.27], [-6.4, 0.0, 21.87], [-8.0, -5.66, 21.87], [-4.8, 2.26, 23.47], [-6.4, 1.13, 23.47], [-6.4, -0.0, 25.06], [-4.8, 3.38, 25.08], [-4.8, 2.24, 26.68], [-6.39, 1.1, 26.68], [-6.4, 0.02, 28.27], [-7.98, -5.6, 28.29], [-1.6, -2.5, 7.79], [-3.2, -3.44, 7.32], [-3.2, -4.52, 9.04], [-1.6, -1.1, 9.07], [-1.6, -2.26, 10.68], [-3.2, -3.4, 10.66], [-3.2, -4.53, 12.27], [-1.6, -1.13, 12.27], [-1.6, -2.26, 13.87], [-3.2, -3.4, 13.87], [-3.2, -4.53, 15.47], [-1.6, -1.13, 15.47], [-1.6, -2.26, 17.07], [-3.2, -3.4, 17.07], [-3.2, -4.53, 18.67], [-1.6, -1.13, 18.67], [-1.6, -2.26, 20.27], [-3.2, -3.4, 20.27], [-3.2, -4.53, 21.87], [-1.6, -1.13, 21.87], [-1.6, -2.27, 23.47], [-3.2, -3.39, 23.48], [-3.21, -4.52, 25.09], [-1.59, -1.15, 25.07], [-1.56, -2.3, 26.67], [-3.21, -3.38, 26.72], [-3.27, -4.51, 28.3], [-1.49, -1.13, 28.25], [-4.8, -7.02, 7.79], [-3.2, 1.09, 7.32], [-3.2, 0.0, 9.04], [-4.8, -5.63, 9.07], [-4.8, -6.79, 10.68], [-3.2, 1.13, 10.66], [-3.2, 0.0, 12.27], [-4.8, -5.66, 12.27], [-4.8, -6.79, 13.87], [-3.2, 1.13, 13.87], [-3.2, 0.0, 15.47], [-4.8, -5.66, 15.47], [-4.8, -6.79, 17.07], [-3.2, 1.13, 17.07], [-3.2, 0.0, 18.67], [-4.8, -5.66, 18.67], [-4.8, -6.79, 20.27], [-3.2, 1.13, 20.27], [-3.2, 0.0, 21.87], [-4.8, -5.66, 21.87], [-4.8, -6.79, 23.47], [-3.2, 1.13, 23.47], [-3.2, -0.01, 25.07], [-4.81, -5.66, 25.07], [-4.82, -6.83, 26.65], [-3.21, 1.08, 26.71], [-3.15, -0.17, 28.2], [-4.88, -5.61, 28.21], [-8.0, -2.5, 7.79], [-3.2, -7.97, 7.32], [-3.2, -9.05, 9.04], [-8.0, -1.1, 9.07], [-8.0, -2.26, 10.68], [-3.2, -7.93, 10.66], [0.0, 0.0, 12.27], [-8.0, -1.13, 12.27], [-8.0, -2.26, 13.87], [-3.2, -7.92, 13.87], [0.0, 0.0, 15.47], [-8.0, -1.13, 15.47], [-8.0, -2.26, 17.07], [-3.2, -7.92, 17.07], [0.0, 0.0, 18.67], [-8.0, -1.13, 18.67], [-8.0, -2.26, 20.27], [-3.2, -7.92, 20.27], [0.0, 0.0, 21.87], [-8.0, -1.13, 21.87], [-8.01, -2.26, 23.47], [-3.2, -7.93, 23.48], [-6.4, 4.52, 25.08], [-8.01, -1.12, 25.06], [-8.01, -2.24, 26.64], [-3.19, -7.91, 26.69], [-3.18, -8.97, 28.29], [-8.06, -1.11, 28.26], [-1.58, -0.09, 43.08], [-5.58, 3.68, 41.42], [-1.58, -0.09, 39.57], [-5.58, 3.68, 37.74], [-1.58, -0.09, 35.96], [-5.56, 3.74, 34.18], [-2.09, 0.16, 31.97], [-6.23, 3.62, 30.64], [-3.19, -4.62, 43.08], [-7.18, -0.85, 41.42], [-3.18, -4.61, 39.57], [-7.18, -0.84, 37.74], [-3.18, -4.61, 35.96], [-7.25, -0.89, 34.16], [-3.14, -4.57, 32.24], [-6.84, -0.74, 30.63], [-4.79, -1.6, 43.08], [-2.38, -2.36, 41.42], [-4.78, -1.59, 39.57], [-2.38, -2.35, 37.74], [-4.78, -1.6, 35.96], [-2.3, -2.28, 33.98], [-4.76, -1.6, 32.44], [-2.95, -2.31, 30.21], [-6.39, 1.42, 43.08], [-3.98, 0.66, 41.42], [-6.38, 1.42, 39.57], [-3.98, 0.67, 37.74], [-6.38, 1.42, 35.96], [-4.01, 0.66, 34.17], [-6.28, 1.39, 32.5], [-4.11, 1.22, 30.05], [-6.39, -6.12, 43.08], [-3.98, -6.88, 41.42], [-6.38, -6.12, 39.57], [-3.98, -6.88, 37.74], [-6.38, -6.12, 35.96], [-4.02, -6.93, 33.95], [-6.51, -6.14, 32.4], [-3.5, -6.8, 30.24], [-7.99, -3.11, 43.08], [-5.58, -3.86, 41.42], [-7.98, -3.1, 39.57], [-5.58, -3.86, 37.74], [-7.98, -3.11, 35.96], [-5.51, -3.87, 34.09], [-7.92, -3.19, 32.24], [-5.76, -4.15, 30.44]], "relaxed_positions_A": [[-4.8, -2.5, 7.79], [-6.4, -3.44, 7.32], [-6.4, -4.52, 9.04], [-4.8, -1.1, 9.07], [-4.8, -2.26, 10.68], [-6.4, -3.4, 10.66], [-6.4, -4.53, 12.27], [-4.8, -1.13, 12.27], [-4.8, -2.26, 13.87], [-6.4, -3.4, 13.87], [-6.4, -4.53, 15.47], [-4.8, -1.13, 15.47], [-4.8, -2.26, 17.07], [-6.4, -3.4, 17.07], [-6.4, -4.53, 18.67], [-4.8, -1.13, 18.67], [-4.8, -2.26, 20.27], [-6.4, -3.4, 20.27], [-6.4, -4.53, 21.87], [-4.8, -1.13, 21.87], [-4.8, -2.27, 23.47], [-6.41, -3.39, 23.46], [-6.41, -4.52, 25.06], [-4.8, -1.13, 25.07], [-4.81, -2.28, 26.65], [-6.43, -3.36, 26.64], [-6.46, -4.49, 28.14], [-4.85, -1.26, 28.35], [-4.8, 2.03, 7.79], [-6.4, 1.09, 7.32], [-6.4, 0.0, 9.04], [-8.0, -5.63, 9.07], [-4.8, 2.26, 10.68], [-6.4, 1.13, 10.66], [-6.4, 0.0, 12.27], [-4.8, 3.4, 12.27], [-4.8, 2.26, 13.87], [-6.4, 1.13, 13.87], [-6.4, 0.0, 15.47], [-8.0, -5.66, 15.47], [-4.8, 2.26, 17.07], [-6.4, 1.13, 17.07], [-6.4, 0.0, 18.67], [-4.8, 3.4, 18.67], [-4.8, 2.26, 20.27], [-6.4, 1.13, 20.27], [-6.4, 0.0, 21.87], [-8.0, -5.66, 21.87], [-4.8, 2.26, 23.48], [-6.4, 1.13, 23.48], [-6.4, -0.01, 25.08], [-4.8, 3.38, 25.09], [-4.8, 2.23, 26.7], [-6.38, 1.09, 26.71], [-6.37, 0.02, 28.32], [-7.99, -5.6, 28.28], [-1.6, -2.5, 7.79], [-3.2, -3.44, 7.32], [-3.2, -4.52, 9.04], [-1.6, -1.1, 9.07], [-1.6, -2.26, 10.68], [-3.2, -3.4, 10.66], [-3.2, -4.53, 12.27], [-1.6, -1.13, 12.27], [-1.6, -2.26, 13.87], [-3.2, -3.4, 13.87], [-3.2, -4.53, 15.47], [-1.6, -1.13, 15.47], [-1.6, -2.26, 17.07], [-3.2, -3.4, 17.07], [-3.2, -4.53, 18.67], [-1.6, -1.13, 18.67], [-1.6, -2.26, 20.27], [-3.2, -3.4, 20.27], [-3.2, -4.53, 21.87], [-1.6, -1.13, 21.87], [-1.6, -2.26, 23.48], [-3.2, -3.39, 23.49], [-3.21, -4.52, 25.1], [-1.59, -1.15, 25.09], [-1.56, -2.3, 26.69], [-3.21, -3.39, 26.73], [-3.27, -4.5, 28.35], [-1.47, -1.12, 28.25], [-4.8, -7.02, 7.79], [-3.2, 1.09, 7.32], [-3.2, 0.0, 9.04], [-4.8, -5.63, 9.07], [-4.8, -6.79, 10.68], [-3.2, 1.13, 10.66], [-3.2, 0.0, 12.27], [-4.8, -5.66, 12.27], [-4.8, -6.79, 13.87], [-3.2, 1.13, 13.87], [-3.2, 0.0, 15.47], [-4.8, -5.66, 15.47], [-4.8, -6.79, 17.07], [-3.2, 1.13, 17.07], [-3.2, 0.0, 18.67], [-4.8, -5.66, 18.67], [-4.8, -6.79, 20.27], [-3.2, 1.13, 20.27], [-3.2, 0.0, 21.87], [-4.8, -5.66, 21.87], [-4.8, -6.79, 23.47], [-3.2, 1.13, 23.49], [-3.2, -0.02, 25.09], [-4.82, -5.66, 25.08], [-4.82, -6.83, 26.67], [-3.21, 1.08, 26.74], [-3.15, -0.19, 28.25], [-4.9, -5.59, 28.2], [-8.0, -2.5, 7.79], [-3.2, -7.97, 7.32], [-3.2, -9.05, 9.04], [-8.0, -1.1, 9.07], [-8.0, -2.26, 10.68], [-3.2, -7.93, 10.66], [0.0, 0.0, 12.27], [-8.0, -1.13, 12.27], [-8.0, -2.26, 13.87], [-3.2, -7.92, 13.87], [0.0, 0.0, 15.47], [-8.0, -1.13, 15.47], [-8.0, -2.26, 17.07], [-3.2, -7.92, 17.07], [0.0, 0.0, 18.67], [-8.0, -1.13, 18.67], [-8.0, -2.26, 20.27], [-3.2, -7.92, 20.27], [0.0, 0.0, 21.87], [-8.0, -1.13, 21.87], [-8.01, -2.26, 23.47], [-3.2, -7.93, 23.48], [-6.4, 4.52, 25.09], [-8.01, -1.12, 25.06], [-8.01, -2.23, 26.65], [-3.19, -7.9, 26.7], [-3.17, -8.95, 28.31], [-8.06, -1.1, 28.25], [-1.57, -0.04, 42.8], [-5.57, 3.73, 41.14], [-1.57, -0.04, 39.29], [-5.57, 3.73, 37.46], [-1.57, -0.04, 35.68], [-5.53, 3.76, 33.99], [-2.13, 0.19, 31.84], [-6.19, 3.67, 30.61], [-3.17, -4.57, 42.8], [-7.17, -0.8, 41.14], [-3.17, -4.57, 39.29], [-7.17, -0.8, 37.46], [-3.17, -4.57, 35.68], [-7.25, -0.85, 34.0], [-3.09, -4.56, 32.13], [-6.98, -0.73, 30.63], [-4.78, -1.55, 42.8], [-2.37, -2.31, 41.14], [-4.77, -1.55, 39.29], [-2.37, -2.31, 37.46], [-4.77, -1.55, 35.68], [-2.29, -2.22, 33.79], [-4.77, -1.49, 32.33], [-2.93, -2.24, 30.15], [-6.38, 1.47, 42.8], [-3.97, 0.71, 41.14], [-6.37, 1.47, 39.29], [-3.97, 0.71, 37.46], [-6.37, 1.47, 35.68], [-3.99, 0.72, 34.01], [-6.3, 1.42, 32.4], [-4.26, 1.17, 29.97], [-6.38, -6.08, 42.8], [-3.97, -6.84, 41.14], [-6.37, -6.08, 39.29], [-3.97, -6.83, 37.46], [-6.37, -6.08, 35.68], [-4.01, -6.91, 33.74], [-6.49, -6.11, 32.23], [-3.52, -6.83, 30.09], [-7.98, -3.06, 42.8], [-5.57, -3.82, 41.14], [-7.97, -3.06, 39.29], [-5.57, -3.82, 37.46], [-7.97, -3.06, 35.68], [-5.5, -3.83, 33.89], [-7.91, -3.15, 32.16], [-5.66, -4.04, 30.39]], "largest_force_eV_per_A": 0.029}, "notes_on_the_results": {"warnings": ["Alone, the slab of BP has states deep in its gap, as a face that isn't fully reconstructed does. Its bare levels, the dipole and the work may therefore be far from a real surface's, and so may the line-up where the crystals hardly bond."]}, "run_times": ["structure search with the learned potential PET-MAD and D3 (188 atoms): 614 s on 16 vCPUs (AMD EPYC).", "r²SCAN+rVV10 potentials and edges of a bulk crystal in our DFT code (2 atoms): 6 s on 16 vCPUs (Intel Xeon).", "HSE06 band edges of a bulk crystal in our DFT code (2 atoms): 7 s on 16 vCPUs (Intel Xeon).", "r²SCAN+rVV10 relaxation of a slab in our DFT code, 3 runs (140 to 188 atoms): 170 to 381 s each on 16 vCPUs (AMD EPYC, Intel Xeon).", "r²SCAN+rVV10 single point of a slab in our DFT code, 3 runs (140 to 188 atoms): 64 to 382 s each on 16 vCPUs (AMD EPYC).", "r²SCAN+rVV10 relaxation of a slab in our DFT code, 2 runs (48 atoms): 233 to 277 s each on 16 vCPUs (AMD EPYC).", "r²SCAN+rVV10 single point of a slab in our DFT code, 2 runs (48 atoms): 177 to 369 s each on 16 vCPUs (AMD EPYC)."]}